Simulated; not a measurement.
{"formula": "Zn3AsAt3", "space_group": "Pm", "property": "Bader charges", "method": {"name": "r²SCAN+rVV10, with Bader's analysis of the density", "program": "our DFT code", "known_error": "In our tests on over 100 crystals, our DFT code's and VASP's mean charges of an element differed by 0.01 e in the median, and by about 0.3 e at most, in perchlorates, where our DFT code's match a calculation with all the electrons."}, "notes": ["A Bader charge is not an oxidation state: in a salt it's usually smaller, and in an alloy it also counts how the atoms share the space.", "Our own script averages the atoms' charges, and gives any maximum of the density on a bond between two like atoms of a non-metal or metalloid to those atoms.", "The values leave out spin–orbit coupling.", "The remaining notes are on the crystal's structure and ground state.", "Nearly all the compounds of At from which the hull is built are copies of like elements' compounds, so a missing competing phase is likelier than usual.", "Spin–orbit coupling, left out unless a result names it, is strong in At. In our r²SCAN tests it raised four astatides' formation energies by 0.2 eV per At atom, lowered KAtF₄'s by as much, and narrowed the astatides' gaps by up to 0.9 eV.", "The gap in r²SCAN+rVV10 is typically 20 to 30% too narrow, by our tests.", "With spin–orbit coupling a gap in r²SCAN+rVV10 is usually too narrow, so it needn't be nearer the real one than the gap without."], "structure": {"cell": {"a": 7.074, "b": 4.249, "c": 7.482, "beta": 90.11}, "sites": [["Zn", "1a", 0, 0, 0], ["Zn", "1a", 0.4607, 0, 0.7364], ["Zn", "1b", 0.028, 0.5, 0.592], ["As", "1a", 0.1253, 0, 0.7059], ["At", "1a", 0.6232, 0, 0.0628], ["At", "1b", 0.1363, 0.5, 0.2134], ["At", "1b", 0.626, 0.5, 0.5426]], "relaxed_in": "r²SCAN+rVV10", "starting_structure": "a guess, made by putting other elements into another crystal's structure, with its cell estimated from like compounds, by learned potentials and a fit to DFT's volumes"}, "values": {"mean_charges_e": {"Zn": 0.61, "As": -0.75, "At": -0.37}, "mean_basin_volumes_Å3": {"Zn": 17.4, "As": 31.0, "At": 47.2}}, "ground_state": {"method": "r²SCAN+rVV10", "program": "our DFT code", "energy_above_hull_meV_per_atom": 0, "magnetic_order": "none"}, "run_times": {"this_property": ["Our DFT code, r²SCAN+rVV10 single point with Bader charges (7 atoms, 168 k-points): 84 s on 4 vCPUs (Intel Xeon)."]}}